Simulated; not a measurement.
{"material": "Ibam V₆Si₅(110) on Pnna BiTaO₄(010)", "family": "metals on semiconductors and insulators", "design": {"substrate": "BiTaO4", "film": "V6Si5", "fit": 1}, "method": "One abrupt interface between two stoichiometric slabs in vacuum, at 0 K, with the film strained to the substrate. Indices are on the axes of each space group's standard setting. Each crystal was relaxed beforehand in r²SCAN+rVV10 in VASP. The learned potential PET-MAD ranked its faces and endings, and with D3 chose the arrangement, and but for magnetic metals and some other magnets set the film's thinning and inner displacements and each slab's far face, which DFT holds as they are. r²SCAN+rVV10 in our DFT code (PAW, 480 eV, dipole correction) relaxed up to 6 Å on each side of the interface, and the same atoms of each slab alone, for up to three pairs of endings. The values are those of the pair with the highest work of separation less the cost of its two cuts, which is the potential's less what the bare slabs gain in DFT. Band edges are those of the unstrained bulk crystals in HSE06, plus any spin–orbit shift from r²SCAN in VASP, lined up by the atoms' potentials in each slab's middle, and followed to the interface along any field there.", "check_against_measurements": {"summary": "The barriers were compared with published measurements on 249 pairs, whatever face was measured and with a pair's two barriers related by its measured gap, and were 0.45 eV off for electrons and 0.53 for holes (root mean square), with the largest misses on wide gaps. Their differences between two substrates under one metal beat predicting none, though for electrons only narrowly without the gaps of over 5 eV, but those between two metals on one substrate didn't: they were 0.44 eV off against 0.38, though 70% of those measured at 0.2 eV or more had the right sign. The works were compared with those of 62 pairs, mostly from liquid drops on ceramics or glass and then raised by 28% (the median by which the solid metals' calculated surface energies exceed their liquids' measured surface tensions), and were 0.76 J/m² too high on average, most of all on nitrides, SiC and diamond, and their differences were worse than predicting none (1.04 against 0.54 J/m²). The dipole is unchecked. Where two metals' barriers were calculated to differ by 0.65 eV or more, the measured difference was typically a third of that, so a ranking of metals is the calculation's, and may not hold in real contacts. The 25 electron barriers that were calculated at 0.6 eV or less, with 1.5 eV or more for holes, were 0.5 eV too low on average. About a fifth of the library was added after this comparison: most of its magnets, ordered alloys and semimetals, every crystal of over 24 atoms, and those with Pr, Nd or a noble gas. Eleven electron barriers with those metals, seven of them Cr's, were then 0.77 eV off, or 0.43 without Cr on BN, which was 2.2 eV too low. Three more were stopped unfinished.", "properties": {"electron barrier": {"bar": "missed, with an error in a change of substrate of 0.63 eV, against a bar of 0.40 and 1.31 for predicting no change", "least_change_taken_as_resolved": "0.65 eV"}, "hole barrier": {"bar": "missed, with an error in a change of substrate of 0.80 eV, against a bar of 0.40 and 1.71 for predicting no change", "least_change_taken_as_resolved": "0.8 eV"}}, "failed": {"a barrier's change between two metals on one substrate": "an error of 0.44 eV, against a bar of 0.40 and 0.38 for predicting no change", "work of separation": "an error in a change of 1.04 J/m², against a bar of 0.45 and 0.54 for predicting no change"}}, "known_limit": "Against measurements of liquid metals on crystals with a gap, this method's works of separation did worse than predicting no change. They are those of ideal, clean faces, and can be many times the measured ones, above all on diamond, SiC and nitrides.", "warnings": ["Nothing tests how far the two crystals would react in time, or whether this interface could be grown. Other faces, endings or oxygen contents can give very different values."], "caution": "Some of these results are doubtful; see the notes after them.", "substrate": {"formula": "BiTaO4", "space_group": "Pnna", "lattice_lengths_A": [5.634, 11.756, 4.963], "face": "(010)", "cells_in_the_ending": 1, "outer_planes_before_relaxing": "Bi, O₂ at 1.1 Å, O₂ at 2.3 Å, Ta₂ at 2.9 Å (the cut goes through a plane of Bi₂, and leaves it partly filled, with Bi)", "on_the_relaxed_bare_face": "each element's outermost atom lies at a depth of 0.0 Å for Bi, 0.4 Å for O and 2.2 Å for Ta", "hse06_gap_eV": 4.21, "r2scan_rvv10_gap_without_spin_orbit_coupling_eV": 3.47, "spin_orbit_coupling_included": true, "bare_ionisation_energy_eV": 5.96, "bare_electron_affinity_eV": 1.75}, "film": {"formula": "V6Si5", "space_group": "Ibam", "lattice_lengths_A": [7.438, 15.801, 4.793], "face": "(110)", "cells_in_the_ending": 1, "outer_planes_before_relaxing": "Si, V₃Si at 0.6 Å, V at 1.1 Å, V at 1.5 Å", "on_the_relaxed_bare_face": "each element's outermost atom lies at a depth of 0.0 Å for Si and 0.7 Å for V", "note": "The lattice lengths are the unstrained crystal's, and the bare levels the strained film's.", "bare_work_function_eV": 4.98}, "fit": "2 cells of V₆Si₅(110) on 3 of BiTaO₄(010), with [001] along [001], in 83.9 Å² and 232 atoms; the film is strained by +3.5% and −3.2% in the plane and +0.4% along its normal", "values": {"electron_barrier_eV": 1.6, "hole_barrier_eV": 2.61, "work_of_separation_J_per_m2": 1.0, "shortest_distance_across_A": 1.61, "interface_dipole_eV": 1.63}, "standard_errors": {}, "definitions": {"electron_barrier_eV": "The substrate's conduction edge less the Fermi level.", "hole_barrier_eV": "The Fermi level less the substrate's valence edge.", "work_of_separation_J_per_m2": "The energy to part the interface into two relaxed slabs, with the film still strained.", "shortest_distance_across_A": "The shortest distance between an atom of the substrate and one of the film.", "interface_dipole_eV": "How far joining raises the film's levels against the substrate's, from where a common vacuum level puts them."}, "search": ["the learned potential PET-MAD, with D3's dispersion, relaxed 32 placings of 2 pairs of endings, and has a work of separation of 1.15 J/m² for this one", "BiTaO₄ ends, before relaxing and in one cell of its face, in Bi, O₂ at 1.1 Å, O₂ at 2.3 Å, Ta₂ at 2.9 Å (the cut goes through a plane of Bi₂, and leaves it partly filled, with Bi)", "V₆Si₅ ends, before relaxing and in one cell of its face, in Si, V₃Si at 0.6 Å, V at 1.1 Å, V at 1.5 Å"], "other_endings": ["in the same DFT with V₆Si₅ ending in Si, Si at 0.4 Å, Si at 0.7 Å, V₃Si at 1.4 Å, which ranks 0.41 J/m² behind: electron barrier 1.76 eV, hole barrier 2.46 eV, dipole +1.53 eV and work of separation 0.59 J/m², with a bare work function of 5.03 eV for V₆Si₅ and Si–O nearest across (its joined cell's furthest atom, of Bi, moved 1.53 Å; less sure, for a rearranged joined cell)"], "bonding": "shortest distance across 1.61 Å (Si–O, the film's atom first); contacts within 1.17 times their covalent radii and 0.7 Å of both atoms' shortest: Si–O 2.4 per nm² at 1.61–1.66 Å, V–O 1.2 per nm² at 1.69 Å, V–Bi 9.5 per nm² at 2.77–3.38 Å, Si–Bi 1.2 per nm² at 2.91 Å", "structure": {"cell_A": [[4.963, 0.0, 0.0], [0.0, 16.902, 0.0], [0.0, 0.0, 50.4]], "symbols": "Bi O O O O Ta Ta O O O O Bi Bi O O O O Ta Ta O O O O Bi Bi O O O O Ta Ta O O O O Bi Bi O O O O Ta Ta O O O O Bi Bi O O O O Ta Ta O O O O Bi Bi O O O O Ta Ta O O O O Bi Bi O O O O Ta Ta O O O O Bi Bi O O O O Ta Ta O O O O Bi Bi O O O O Ta Ta O O O O Bi Bi O O O O Ta Ta O O O O Bi Bi O O O O Ta Ta O O O O Bi Bi O O O O Ta Ta O O O O Bi Si Si Si Si V V V V V V Si Si Si Si V V V V V V Si Si Si Si Si Si V V V V V V Si Si Si Si V V V V V V Si Si Si Si Si Si V V V V V V Si Si Si Si V V V V V V Si Si Si Si Si Si V V V V V V Si Si Si Si V V V V V V Si Si", "substrate_atoms": 144, "positions_from_the_learned_potential_A": [[3.58, 4.12, 6.68], [0.3, 5.0, 7.41], [4.35, 2.3, 7.26], [2.44, 0.7, 8.51], [2.58, 3.68, 8.49], [3.71, 1.94, 9.06], [1.13, 4.87, 9.15], [4.94, 0.69, 9.83], [0.06, 3.45, 9.78], [2.02, 5.13, 10.93], [2.87, 2.34, 10.83], [3.6, 4.23, 12.03], [1.36, 1.41, 12.03], [2.92, 0.49, 13.17], [2.04, 3.31, 13.17], [4.93, 4.84, 14.32], [0.04, 2.02, 14.32], [1.24, 3.58, 14.97], [3.72, 0.76, 14.97], [2.52, 4.84, 15.61], [2.45, 2.02, 15.61], [4.52, 0.49, 16.76], [0.44, 3.31, 16.76], [3.84, 4.23, 17.91], [1.12, 1.41, 17.91], [0.44, 5.14, 19.05], [4.52, 2.33, 19.05], [2.45, 0.79, 20.2], [2.52, 3.61, 20.2], [3.72, 2.05, 20.85], [1.24, 4.87, 20.85], [0.04, 0.79, 21.49], [4.93, 3.61, 21.49], [2.04, 5.14, 22.64], [2.92, 2.33, 22.64], [3.6, 4.23, 23.78], [1.36, 1.41, 23.78], [2.98, 0.6, 24.96], [1.99, 3.41, 25.03], [4.72, 4.56, 26.26], [0.23, 1.84, 26.31], [1.3, 3.34, 26.83], [3.72, 0.62, 26.88], [2.19, 5.04, 27.48], [2.73, 2.2, 27.34], [4.42, 0.5, 28.7], [0.83, 3.17, 29.01], [2.6, 15.12, 29.66], [3.58, 9.75, 6.68], [0.3, 10.63, 7.41], [4.35, 7.93, 7.26], [2.44, 6.33, 8.51], [2.58, 9.31, 8.49], [3.71, 7.57, 9.06], [1.13, 10.5, 9.15], [4.94, 6.33, 9.83], [0.06, 9.09, 9.78], [2.02, 10.76, 10.93], [2.87, 7.98, 10.83], [3.6, 9.86, 12.03], [1.36, 7.04, 12.03], [2.92, 6.13, 13.17], [2.04, 8.94, 13.17], [4.93, 10.47, 14.32], [0.04, 7.66, 14.32], [1.24, 9.22, 14.97], [3.72, 6.4, 14.97], [2.52, 10.47, 15.61], [2.45, 7.66, 15.61], [4.52, 6.13, 16.76], [0.44, 8.94, 16.76], [3.84, 9.86, 17.91], [1.12, 7.04, 17.91], [0.44, 10.78, 19.05], [4.52, 7.96, 19.05], [2.45, 6.43, 20.2], [2.52, 9.24, 20.2], [3.72, 7.69, 20.85], [1.24, 10.5, 20.85], [0.04, 6.43, 21.49], [4.93, 9.24, 21.49], [2.04, 10.78, 22.64], [2.92, 7.96, 22.64], [3.6, 9.86, 23.78], [1.36, 7.04, 23.78], [2.93, 6.1, 24.91], [2.0, 8.95, 24.89], [4.73, 10.29, 26.04], [0.09, 7.47, 26.05], [1.18, 9.16, 26.62], [3.81, 6.2, 26.68], [2.24, 10.58, 27.21], [2.48, 7.67, 27.27], [4.48, 6.13, 28.52], [0.35, 8.86, 28.41], [1.52, 6.54, 28.92], [3.58, 15.39, 6.68], [0.3, 16.27, 7.41], [4.35, 13.57, 7.26], [2.44, 11.96, 8.51], [2.58, 14.94, 8.49], [3.71, 13.21, 9.06], [1.13, 16.13, 9.15], [4.94, 11.96, 9.83], [0.06, 14.72, 9.78], [2.02, 16.4, 10.93], [2.87, 13.61, 10.83], [3.6, 15.49, 12.03], [1.36, 12.68, 12.03], [2.92, 11.76, 13.17], [2.04, 14.58, 13.17], [4.93, 16.11, 14.32], [0.04, 13.29, 14.32], [1.24, 14.85, 14.97], [3.72, 12.03, 14.97], [2.52, 16.11, 15.61], [2.45, 13.29, 15.61], [4.52, 11.76, 16.76], [0.44, 14.58, 16.76], [3.84, 15.49, 17.91], [1.12, 12.68, 17.91], [0.44, 16.41, 19.05], [4.52, 13.59, 19.05], [2.45, 12.06, 20.2], [2.52, 14.88, 20.2], [3.72, 13.32, 20.85], [1.24, 16.14, 20.85], [0.04, 12.06, 21.49], [4.93, 14.88, 21.49], [2.04, 16.41, 22.64], [2.92, 13.59, 22.64], [3.6, 15.49, 23.78], [1.36, 12.68, 23.78], [2.96, 11.79, 24.88], [1.95, 14.68, 24.88], [4.75, 15.95, 26.15], [0.26, 13.07, 26.2], [1.18, 14.78, 26.73], [3.75, 11.97, 26.72], [2.32, 16.24, 27.31], [2.69, 13.48, 27.14], [4.18, 11.66, 28.57], [0.65, 14.58, 28.62], [1.45, 12.01, 29.08], [2.35, 3.98, 43.72], [2.36, 1.64, 43.41], [4.84, 15.92, 42.65], [4.84, 3.53, 42.72], [4.84, 1.28, 42.24], [1.15, 5.47, 42.12], [3.57, 5.47, 42.12], [2.36, 16.63, 41.75], [2.37, 2.99, 41.44], [4.84, 15.93, 40.17], [4.84, 6.19, 40.16], [1.11, 1.35, 40.12], [3.61, 1.35, 40.12], [2.36, 4.88, 40.02], [4.85, 3.63, 40.01], [2.36, 16.58, 38.83], [2.36, 2.94, 38.38], [1.12, 5.62, 38.04], [3.6, 5.62, 38.04], [4.85, 1.45, 37.99], [4.85, 16.08, 37.76], [4.85, 3.67, 37.27], [2.36, 0.96, 36.89], [2.36, 15.52, 36.57], [2.36, 4.37, 36.19], [4.85, 0.42, 35.7], [2.35, 6.58, 35.44], [1.11, 2.43, 35.37], [3.6, 2.43, 35.39], [4.84, 5.09, 35.07], [2.4, 16.84, 34.59], [2.38, 4.38, 33.71], [4.86, 3.2, 33.33], [1.17, 15.12, 33.34], [3.64, 15.13, 33.26], [2.28, 1.92, 33.18], [4.81, 0.55, 33.19], [4.81, 5.14, 31.86], [2.32, 16.79, 31.79], [0.96, 2.92, 30.68], [3.54, 2.77, 31.28], [0.08, 15.24, 31.18], [2.36, 5.01, 31.33], [4.58, 0.64, 30.34], [4.84, 12.43, 43.72], [4.84, 10.09, 43.41], [2.36, 7.47, 42.65], [2.36, 11.98, 42.72], [2.36, 9.73, 42.24], [3.63, 13.92, 42.12], [1.09, 13.92, 42.12], [4.84, 8.18, 41.75], [4.85, 11.44, 41.44], [2.36, 7.48, 40.17], [2.36, 14.64, 40.16], [3.6, 9.8, 40.12], [1.13, 9.8, 40.12], [4.84, 13.33, 40.02], [2.37, 12.08, 40.01], [4.84, 8.13, 38.83], [4.85, 11.39, 38.38], [3.6, 14.07, 38.04], [1.12, 14.07, 38.04], [2.36, 9.9, 37.99], [2.36, 7.63, 37.76], [2.36, 12.12, 37.27], [4.84, 9.41, 36.89], [4.84, 7.07, 36.57], [4.84, 12.82, 36.19], [2.35, 8.86, 35.77], [4.84, 15.04, 35.45], [3.58, 10.89, 35.52], [1.13, 10.89, 35.46], [2.39, 13.57, 35.07], [4.84, 8.32, 34.65], [4.88, 12.85, 33.69], [2.47, 11.62, 33.47], [3.57, 6.64, 33.3], [1.14, 6.63, 33.28], [4.72, 10.35, 33.44], [2.34, 8.98, 33.34], [2.37, 13.43, 31.91], [4.82, 8.36, 32.09], [3.58, 10.74, 31.29], [1.2, 10.77, 31.54], [2.34, 7.97, 31.26], [4.8, 12.86, 31.26], [0.27, 9.23, 29.97]], "relaxed_positions_A": [[3.58, 4.12, 6.68], [0.3, 5.0, 7.41], [4.35, 2.3, 7.26], [2.44, 0.7, 8.51], [2.58, 3.68, 8.49], [3.71, 1.94, 9.06], [1.13, 4.87, 9.15], [4.94, 0.69, 9.83], [0.06, 3.45, 9.78], [2.02, 5.13, 10.93], [2.87, 2.34, 10.83], [3.6, 4.23, 12.03], [1.36, 1.41, 12.03], [2.92, 0.49, 13.17], [2.04, 3.31, 13.17], [4.93, 4.84, 14.32], [0.04, 2.02, 14.32], [1.24, 3.58, 14.97], [3.72, 0.76, 14.97], [2.52, 4.84, 15.61], [2.45, 2.02, 15.61], [4.52, 0.49, 16.76], [0.44, 3.31, 16.76], [3.84, 4.23, 17.91], [1.12, 1.41, 17.91], [0.44, 5.14, 19.05], [4.52, 2.33, 19.05], [2.45, 0.79, 20.2], [2.52, 3.61, 20.2], [3.72, 2.05, 20.85], [1.24, 4.87, 20.85], [0.04, 0.79, 21.49], [4.93, 3.61, 21.49], [2.04, 5.14, 22.64], [2.92, 2.33, 22.64], [3.6, 4.23, 23.78], [1.36, 1.41, 23.78], [2.96, 0.58, 24.96], [1.99, 3.39, 25.0], [4.72, 4.57, 26.21], [0.18, 1.87, 26.27], [1.3, 3.34, 26.8], [3.73, 0.62, 26.86], [2.18, 5.0, 27.44], [2.66, 2.14, 27.33], [4.46, 0.55, 28.67], [0.89, 3.19, 29.09], [2.79, 14.98, 29.68], [3.58, 9.75, 6.68], [0.3, 10.63, 7.41], [4.35, 7.93, 7.26], [2.44, 6.33, 8.51], [2.58, 9.31, 8.49], [3.71, 7.57, 9.06], [1.13, 10.5, 9.15], [4.94, 6.33, 9.83], [0.06, 9.09, 9.78], [2.02, 10.76, 10.93], [2.87, 7.98, 10.83], [3.6, 9.86, 12.03], [1.36, 7.04, 12.03], [2.92, 6.13, 13.17], [2.04, 8.94, 13.17], [4.93, 10.47, 14.32], [0.04, 7.66, 14.32], [1.24, 9.22, 14.97], [3.72, 6.4, 14.97], [2.52, 10.47, 15.61], [2.45, 7.66, 15.61], [4.52, 6.13, 16.76], [0.44, 8.94, 16.76], [3.84, 9.86, 17.91], [1.12, 7.04, 17.91], [0.44, 10.78, 19.05], [4.52, 7.96, 19.05], [2.45, 6.43, 20.2], [2.52, 9.24, 20.2], [3.72, 7.69, 20.85], [1.24, 10.5, 20.85], [0.04, 6.43, 21.49], [4.93, 9.24, 21.49], [2.04, 10.78, 22.64], [2.92, 7.96, 22.64], [3.6, 9.86, 23.78], [1.36, 7.04, 23.78], [2.92, 6.09, 24.9], [2.03, 8.93, 24.92], [4.77, 10.28, 26.03], [0.07, 7.49, 26.06], [1.21, 9.13, 26.67], [3.8, 6.2, 26.69], [2.28, 10.54, 27.31], [2.45, 7.61, 27.3], [4.45, 6.09, 28.5], [0.38, 8.83, 28.47], [1.49, 6.45, 28.96], [3.58, 15.39, 6.68], [0.3, 16.27, 7.41], [4.35, 13.57, 7.26], [2.44, 11.96, 8.51], [2.58, 14.94, 8.49], [3.71, 13.21, 9.06], [1.13, 16.13, 9.15], [4.94, 11.96, 9.83], [0.06, 14.72, 9.78], [2.02, 16.4, 10.93], [2.87, 13.61, 10.83], [3.6, 15.49, 12.03], [1.36, 12.68, 12.03], [2.92, 11.76, 13.17], [2.04, 14.58, 13.17], [4.93, 16.11, 14.32], [0.04, 13.29, 14.32], [1.24, 14.85, 14.97], [3.72, 12.03, 14.97], [2.52, 16.11, 15.61], [2.45, 13.29, 15.61], [4.52, 11.76, 16.76], [0.44, 14.58, 16.76], [3.84, 15.49, 17.91], [1.12, 12.68, 17.91], [0.44, 16.41, 19.05], [4.52, 13.59, 19.05], [2.45, 12.06, 20.2], [2.52, 14.88, 20.2], [3.72, 13.32, 20.85], [1.24, 16.14, 20.85], [0.04, 12.06, 21.49], [4.93, 14.88, 21.49], [2.04, 16.41, 22.64], [2.92, 13.59, 22.64], [3.6, 15.49, 23.78], [1.36, 12.68, 23.78], [2.93, 11.72, 24.88], [2.01, 14.62, 24.91], [4.82, 16.0, 26.13], [0.13, 13.17, 26.07], [1.17, 14.77, 26.79], [3.79, 11.95, 26.69], [2.39, 16.17, 27.31], [2.55, 13.3, 27.17], [4.43, 11.69, 28.46], [0.63, 14.61, 28.64], [1.57, 11.91, 29.15], [2.46, 3.9, 43.86], [2.47, 1.56, 43.55], [4.95, 15.83, 42.79], [4.95, 3.45, 42.86], [4.95, 1.2, 42.38], [1.26, 5.39, 42.26], [3.68, 5.39, 42.26], [2.47, 16.55, 41.89], [2.48, 2.91, 41.58], [4.95, 15.85, 40.31], [4.95, 6.11, 40.3], [1.22, 1.27, 40.26], [3.72, 1.27, 40.26], [2.47, 4.8, 40.16], [4.96, 3.55, 40.15], [2.47, 16.5, 38.97], [2.47, 2.86, 38.52], [1.23, 5.54, 38.18], [3.71, 5.53, 38.18], [4.96, 1.37, 38.13], [4.96, 16.0, 37.9], [4.96, 3.58, 37.41], [2.47, 0.88, 37.03], [2.47, 15.44, 36.71], [2.47, 4.28, 36.33], [4.98, 0.34, 35.84], [2.46, 6.5, 35.58], [1.24, 2.36, 35.46], [3.72, 2.35, 35.5], [4.94, 4.99, 35.21], [2.53, 16.78, 34.72], [2.48, 4.3, 33.82], [4.97, 3.11, 33.44], [1.29, 15.04, 33.47], [3.77, 15.07, 33.35], [2.42, 1.84, 33.25], [4.96, 0.48, 33.31], [4.93, 5.07, 32.02], [2.39, 16.69, 31.85], [1.08, 2.87, 30.74], [3.7, 2.78, 31.32], [0.31, 15.34, 31.24], [2.47, 5.01, 31.45], [4.68, 0.61, 30.31], [4.95, 12.35, 43.86], [4.95, 10.01, 43.55], [2.47, 7.38, 42.79], [2.47, 11.9, 42.86], [2.47, 9.65, 42.38], [3.74, 13.84, 42.26], [1.2, 13.84, 42.26], [4.95, 8.1, 41.89], [4.96, 11.36, 41.58], [2.47, 7.4, 40.31], [2.47, 14.56, 40.3], [3.71, 9.72, 40.26], [1.24, 9.72, 40.26], [4.95, 13.25, 40.16], [2.47, 12.0, 40.15], [4.95, 8.05, 38.97], [4.95, 11.31, 38.52], [3.71, 13.99, 38.18], [1.23, 13.98, 38.18], [2.47, 9.82, 38.13], [2.47, 7.55, 37.9], [2.47, 12.04, 37.41], [4.95, 9.33, 37.03], [4.95, 6.99, 36.71], [4.95, 12.73, 36.33], [2.46, 8.78, 35.89], [4.94, 14.95, 35.57], [3.69, 10.81, 35.64], [1.24, 10.81, 35.6], [2.5, 13.49, 35.2], [4.96, 8.25, 34.8], [4.99, 12.74, 33.81], [2.55, 11.53, 33.59], [3.69, 6.58, 33.44], [1.25, 6.58, 33.42], [4.84, 10.27, 33.57], [2.46, 8.88, 33.43], [2.47, 13.36, 32.03], [4.95, 8.31, 32.17], [3.72, 10.73, 31.47], [1.25, 10.73, 31.63], [2.48, 7.87, 31.41], [4.92, 12.89, 31.37], [0.21, 9.18, 30.04]], "largest_force_eV_per_A": 0.072}, "notes_on_the_results": {"warnings": ["BiTaO₄'s bare levels, and so the dipole, are those of its partly filled plane, and may be far from a real surface's. So may the line-up, where the crystals hardly bond.", "The joined cell has rearranged, moving an atom of Bi in BiTaO₄ by 3.7 Å and an atom of Si in V₆Si₅ by 2.4 Å, and another search could end elsewhere.", "The crystals have begun to react or mix, and the values include that. These atoms have lost at least half of their shortest bonds to their own crystal, and are bonded to the other: 1 O of BiTaO₄ (from Bi to Si)."]}, "run_times": ["structure search with the learned potential PET-MAD and D3 (232 atoms): 993 s on 16 vCPUs (AMD EPYC).", "r²SCAN+rVV10 potentials and edges of a bulk crystal in our DFT code (24 atoms): 6 s on 16 vCPUs (AMD EPYC).", "HSE06 band edges of a bulk crystal in our DFT code (24 atoms): 16 s on 60 vCPUs (AMD EPYC).", "r²SCAN+rVV10 relaxation of a slab in our DFT code, 5 runs (88 to 232 atoms): 169 to 2,438 s each on 16 vCPUs (AMD EPYC, Intel Xeon).", "r²SCAN+rVV10 single point of a slab in our DFT code, 2 runs (232 atoms): 337 to 345 s each on 60 vCPUs (Intel Xeon).", "r²SCAN+rVV10 single point of a slab in our DFT code, 3 runs (88 to 144 atoms): 102 to 236 s each on 16 vCPUs (Intel Xeon)."]}